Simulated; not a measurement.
{"material": "amorphous Si₅₈Al₄₂ oxide", "family": "silicate, aluminate and oxynitride glasses", "design": {"Al": 42, "Mg": 0, "Sr": 0, "La": 0, "Y": 0, "Sc": 0, "Ta": 0, "Ti": 0, "nitrogen": 0}, "nominal_atomic_percent": {"Si": 20.79, "Al": 15.05, "O": 64.16}, "method": "One small cell of this glass, which a learned potential quenched from the melt. r²SCAN in the DFT code relaxed the atoms without spin, in a cell whose volume the potential had set, and HSE06 was run on the result. A gap lies between a cell's highest filled and lowest empty levels at Γ, so tail and defect states count. The formation energy is from the elements' crystals and O₂ and N₂ molecules, with no correction. The quench is many orders of magnitude faster than any real melt's, and the glass has no hydrogen or pores, so a deposited film may be denser or lighter. This composition may crystallise or unmix when it is really melted.", "check_against_measurements": "None of these values has been checked against measurements.", "atoms_in_the_cell": {"Al": 12, "O": 52, "Si": 17}, "shows_crystalline_order": false, "formation_energy_ev_per_atom": -2.959, "r2scan_gap_ev": 4.276, "hse06_gap_ev": 5.343, "relaxation": {"converged": true, "steps": 6, "energy_change_ev": -0.091, "largest_force_left_ev_per_angstrom": 0.04}, "structure_from_the_learned_potential": {"cubic_cell_side_angstrom": 10.416, "positions_angstrom": {"Al": [[6.602, 2.827, 0.705], [4.658, 4.041, 6.109], [5.372, 9.056, 7.031], [2.723, 6.343, 1.384], [9.891, 9.096, 3.12], [8.796, 8.932, 0.599], [3.91, 10.366, 4.45], [5.991, 6.522, 8.047], [5.774, 8.386, 10.018], [4.101, 5.653, 3.9], [7.762, 4.528, 7.151], [6.047, 0.118, 1.018]], "O": [[4.25, 2.57, 6.815], [10.233, 3.948, 3.966], [6.246, 4.349, 10.335], [8.648, 0.192, 6.855], [6.989, 8.19, 3.312], [10.332, 5.931, 8.601], [9.209, 9.263, 4.671], [8.366, 5.774, 3.409], [1.018, 1.813, 3.035], [6.965, 0.432, 2.446], [4.618, 1.344, 3.743], [9.098, 7.842, 2.011], [1.456, 3.827, 8.618], [3.208, 2.836, 2.105], [9.39, 8.014, 7.083], [7.11, 9.23, 0.366], [5.785, 1.47, 0.053], [4.537, 3.939, 4.234], [8.71, 5.115, 5.861], [8.253, 2.86, 7.271], [3.692, 9.231, 3.142], [1.813, 5.567, 0.143], [6.295, 8.359, 8.37], [1.294, 2.21, 0.262], [4.553, 7.355, 7.1], [2.592, 8.012, 1.023], [4.625, 0.026, 7.676], [9.254, 8.04, 9.655], [2.402, 6.241, 8.031], [2.528, 6.295, 3.265], [10.313, 1.95, 5.698], [4.702, 9.355, 0.69], [2.482, 1.395, 8.357], [6.912, 6.484, 1.337], [5.965, 4.899, 7.042], [0.229, 6.389, 4.593], [8.929, 1.666, 3.573], [2.48, 0.294, 1.384], [1.072, 8.54, 3.38], [5.348, 6.706, 4.473], [10.322, 1.673, 8.366], [5.879, 3.223, 2.25], [3.489, 5.358, 5.782], [9.416, 10.256, 1.736], [2.31, 7.6, 5.611], [8.273, 2.275, 1.043], [5.3, 6.642, 9.812], [7.119, 8.395, 5.956], [4.4, 5.693, 1.726], [2.929, 0.493, 5.783], [7.812, 6.106, 8.208], [5.111, 9.277, 5.215]], "Si": [[3.122, 6.671, 6.673], [3.278, 9.32, 1.606], [10.292, 2.341, 4.107], [8.376, 1.143, 2.167], [9.197, 7.061, 8.395], [6.107, 8.095, 4.641], [8.649, 9.125, 6.151], [1.393, 5.395, 9.016], [5.687, 5.629, 0.674], [4.584, 2.756, 3.036], [9.356, 1.691, 7.038], [7.802, 6.993, 2.561], [1.988, 1.811, 1.694], [1.515, 7.261, 4.214], [1.287, 2.26, 9.023], [3.563, 1.137, 7.147], [9.484, 5.277, 4.499]]}}, "structure_relaxed_by_dft": {"cubic_cell_side_angstrom": 10.416, "positions_angstrom": {"Al": [[6.55, 2.802, 0.687], [4.648, 4.037, 6.095], [5.36, 9.076, 7.042], [2.717, 6.358, 1.372], [9.88, 9.087, 3.108], [8.774, 8.928, 0.598], [3.903, 10.384, 4.451], [6.009, 6.529, 8.04], [5.765, 8.413, 10.014], [4.118, 5.666, 3.865], [7.769, 4.506, 7.148], [6.016, 0.12, 1.072]], "O": [[4.273, 2.564, 6.809], [10.235, 3.95, 3.953], [6.196, 4.33, 10.31], [8.663, 0.172, 6.849], [7.012, 8.183, 3.304], [10.346, 5.938, 8.615], [9.236, 9.24, 4.673], [8.362, 5.774, 3.467], [1.035, 1.825, 3.033], [6.947, 0.426, 2.488], [4.586, 1.349, 3.693], [9.103, 7.815, 2.002], [1.447, 3.826, 8.595], [3.214, 2.86, 2.07], [9.405, 7.994, 7.081], [7.096, 9.259, 0.363], [5.661, 1.457, 0.12], [4.532, 3.955, 4.216], [8.767, 5.104, 5.901], [8.238, 2.83, 7.263], [3.696, 9.216, 3.16], [1.844, 5.551, 0.132], [6.307, 8.365, 8.363], [1.292, 2.214, 0.252], [4.545, 7.372, 7.111], [2.55, 8.026, 1.023], [4.641, 0.042, 7.719], [9.226, 8.037, 9.656], [2.408, 6.238, 8.026], [2.523, 6.3, 3.254], [10.314, 1.952, 5.683], [4.695, 9.33, 0.726], [2.488, 1.406, 8.358], [6.924, 6.41, 1.377], [5.977, 4.913, 7.02], [0.236, 6.402, 4.604], [8.936, 1.673, 3.559], [2.498, 0.307, 1.415], [1.072, 8.544, 3.365], [5.329, 6.748, 4.456], [10.326, 1.675, 8.353], [5.892, 3.249, 2.252], [3.486, 5.36, 5.781], [9.401, 10.243, 1.739], [2.328, 7.612, 5.599], [8.214, 2.228, 1.002], [5.33, 6.66, 9.83], [7.142, 8.363, 5.947], [4.4, 5.72, 1.727], [2.951, 0.488, 5.804], [7.817, 6.094, 8.215], [5.152, 9.324, 5.222]], "Si": [[3.125, 6.673, 6.664], [3.262, 9.317, 1.623], [10.298, 2.341, 4.094], [8.341, 1.144, 2.167], [9.202, 7.056, 8.4], [6.116, 8.125, 4.633], [8.672, 9.105, 6.151], [1.405, 5.387, 9.011], [5.689, 5.61, 0.675], [4.584, 2.772, 3.009], [9.363, 1.682, 7.025], [7.818, 6.968, 2.578], [1.999, 1.831, 1.679], [1.523, 7.273, 4.212], [1.289, 2.259, 9.015], [3.575, 1.14, 7.162], [9.504, 5.272, 4.523]]}}, "run_times": ["a learned potential's quench at 7 K/ps in LAMMPS, 4 melts to a run, 4 runs (399 atoms): 2,667 to 3,971 s each on 4 vCPUs (AMD EPYC).", "a learned potential's quench of 6 small cells in LAMMPS (81 atoms): 175 s on 4 vCPUs (AMD EPYC).", "r²SCAN relaxation, 6 runs (78 to 81 atoms): 19 to 34 s each on 16 vCPUs (AMD EPYC, Intel Xeon).", "r²SCAN single point, 6 runs (78 to 81 atoms): 5 to 8 s each on 16 vCPUs (AMD EPYC, Intel Xeon).", "HSE06 single point, 6 runs (78 to 81 atoms): 11 to 25 s each on 16 vCPUs (AMD EPYC, Intel Xeon)."]}